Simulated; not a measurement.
{"material": "Cmcm CaTi₂O₄(001) on P-4m2 Si₃Ge(210) [diamond structure (310)]", "family": "metals on semiconductors and insulators", "design": {"substrate": "Si3Ge", "film": "CaTi2O4", "fit": 1}, "method": "One abrupt interface between two stoichiometric slabs in vacuum, at 0 K, with the film strained to the substrate. Indices are on the axes of each space group's standard setting. Each crystal was relaxed beforehand in r²SCAN+rVV10 in VASP. The learned potential PET-MAD ranked its faces and endings, and with D3 chose the arrangement, and but for magnetic metals and some other magnets set the film's thinning and inner displacements and each slab's far face, which DFT holds as they are. r²SCAN+rVV10 in our DFT code (PAW, 480 eV, dipole correction) relaxed up to 6 Å on each side of the interface, and the same atoms of each slab alone, for up to three pairs of endings. The values are those of the pair with the highest work of separation less the cost of its two cuts, which is the potential's less what the bare slabs gain in DFT. Band edges are those of the unstrained bulk crystals in HSE06, plus any spin–orbit shift from r²SCAN in VASP, lined up by the atoms' potentials in each slab's middle, and followed to the interface along any field there.", "check_against_measurements": {"summary": "The barriers were compared with published measurements on 249 pairs, whatever face was measured and with a pair's two barriers related by its measured gap, and were 0.45 eV off for electrons and 0.53 for holes (root mean square), with the largest misses on wide gaps. Their differences between two substrates under one metal beat predicting none, though for electrons only narrowly without the gaps of over 5 eV, but those between two metals on one substrate didn't: they were 0.44 eV off against 0.38, though 70% of those measured at 0.2 eV or more had the right sign. The works were compared with those of 62 pairs, mostly from liquid drops on ceramics or glass and then raised by 28% (the median by which the solid metals' calculated surface energies exceed their liquids' measured surface tensions), and were 0.76 J/m² too high on average, most of all on nitrides, SiC and diamond, and their differences were worse than predicting none (1.04 against 0.54 J/m²). The dipole is unchecked. Where two metals' barriers were calculated to differ by 0.65 eV or more, the measured difference was typically a third of that, so a ranking of metals is the calculation's, and may not hold in real contacts. The 25 electron barriers that were calculated at 0.6 eV or less, with 1.5 eV or more for holes, were 0.5 eV too low on average. About a fifth of the library was added after this comparison: most of its magnets, ordered alloys and semimetals, every crystal of over 24 atoms, and those with Pr, Nd or a noble gas. Eleven electron barriers with those metals, seven of them Cr's, were then 0.77 eV off, or 0.43 without Cr on BN, which was 2.2 eV too low. Three more were stopped unfinished.", "properties": {"electron barrier": {"bar": "missed, with an error in a change of substrate of 0.63 eV, against a bar of 0.40 and 1.31 for predicting no change", "least_change_taken_as_resolved": "0.65 eV"}, "hole barrier": {"bar": "missed, with an error in a change of substrate of 0.80 eV, against a bar of 0.40 and 1.71 for predicting no change", "least_change_taken_as_resolved": "0.8 eV"}}, "failed": {"a barrier's change between two metals on one substrate": "an error of 0.44 eV, against a bar of 0.40 and 0.38 for predicting no change", "work of separation": "an error in a change of 1.04 J/m², against a bar of 0.45 and 0.54 for predicting no change"}}, "known_limit": "Against measurements of liquid metals on crystals with a gap, this method's works of separation did worse than predicting no change. They are those of ideal, clean faces, and can be many times the measured ones, above all on diamond, SiC and nitrides.", "warnings": ["Under this face, Si₃Ge's ordered cell has planes with unlike shares of Si and Ge, where a random alloy's are alike. So its bare levels and the values belong to this ordering and ending, and needn't be the alloy's.", "Si₃Ge is a small ordered cell, which stands for a crystal whose mixed atoms are usually disordered. Its gap and band edges may differ from a random one's by a few tenths of an eV.", "Nothing tests how far the two crystals would react in time, or whether this interface could be grown. Other faces, endings or oxygen contents can give very different values."], "caution": "Some of these results are doubtful; see the notes after them.", "substrate": {"formula": "Si3Ge", "space_group": "P-4m2", "lattice_lengths_A": [3.868, 3.868, 5.496], "face": "(210)", "cells_in_the_ending": 1, "outer_planes_before_relaxing": "Si, SiGe at 0.9 Å, Si₂ at 1.7 Å, SiGe at 2.6 Å (the cut goes through a plane of Si₂, and leaves it partly filled, with Si)", "on_the_relaxed_bare_face": "each element's outermost atom lies at a depth of 0.0 Å for Si and 1.1 Å for Ge", "hse06_gap_eV": 0.82, "r2scan_rvv10_gap_without_spin_orbit_coupling_eV": 0.47, "spin_orbit_coupling_included": true, "bare_ionisation_energy_eV": 5.1, "bare_electron_affinity_eV": 4.27}, "film": {"formula": "CaTi2O4", "space_group": "Cmcm", "lattice_lengths_A": [3.07, 9.7, 10.027], "face": "(001)", "cells_in_the_ending": 1, "outer_planes_before_relaxing": "CaO, O at 1.4 Å, Ti at 1.9 Å, O at 2.5 Å", "on_the_relaxed_bare_face": "each element's outermost atom lies at a depth of 0.0 Å for Ca, 1.5 Å for O and 3.3 Å for Ti", "note": "The lattice lengths are the unstrained crystal's, and the bare levels the strained film's.", "bare_work_function_eV": 3.0}, "fit": "7 cells of CaTi₂O₄(001) on 2 of Si₃Ge(210), with [5-10] along [1-20], in 95.1 Å² and 263 atoms; the film is strained by −4.2% and −4.7% in the plane and +4.3% along its normal", "values": {"electron_barrier_eV": 0.71, "hole_barrier_eV": 0.12, "work_of_separation_J_per_m2": 1.84, "shortest_distance_across_A": 1.79, "interface_dipole_eV": -1.97}, "standard_errors": {"electron_barrier_eV": 0.2, "hole_barrier_eV": 0.2, "interface_dipole_eV": 0.2}, "definitions": {"electron_barrier_eV": "The substrate's conduction edge less the Fermi level.", "hole_barrier_eV": "The Fermi level less the substrate's valence edge.", "work_of_separation_J_per_m2": "The energy to part the interface into two relaxed slabs, with the film still strained.", "shortest_distance_across_A": "The shortest distance between an atom of the substrate and one of the film.", "interface_dipole_eV": "How far joining raises the film's levels against the substrate's, from where a common vacuum level puts them.", "standard_errors": "Rough allowances for tied endings, a field in a slab, charge in r²SCAN's bands or a semimetal's gap on the k-mesh. They aren't statistical, and leave out the method's own error."}, "search": ["the learned potential PET-MAD, with D3's dispersion, relaxed 64 placings of 2 pairs of endings, and has a work of separation of 1.90 J/m² for this one", "Si₃Ge ends, before relaxing and in one cell of its face, in Si, SiGe at 0.9 Å, Si₂ at 1.7 Å, SiGe at 2.6 Å (the cut goes through a plane of Si₂, and leaves it partly filled, with Si)", "CaTi₂O₄ ends, before relaxing and in one cell of its face, in CaO, O at 1.4 Å, Ti at 1.9 Å, O at 2.5 Å", "Si₃Ge's indices are on its ordered cell's axes, and its (210) is the (310) face of its parent diamond structure", "the far face of Si₃Ge, away from the interface, is capped with hydrogen, which the count of atoms includes"], "other_endings": ["in the same DFT with CaTi₂O₄ ending in O, Ti at 0.4 Å, O at 1.1 Å, Ti at 1.7 Å, which ranks 0.13 J/m² behind: electron barrier 0.41 eV, hole barrier 0.41 eV, dipole −1.76 eV and work of separation 1.68 J/m², with a bare work function of 2.92 eV for CaTi₂O₄ and O–Si nearest across (its joined cell's furthest atom, of Si, moved 1.24 Å; less sure, for a rearranged joined cell)"], "bonding": "shortest distance across 1.79 Å (O–Si, the film's atom first); contacts within 1.17 times their covalent radii and 0.7 Å of both atoms' shortest: O–Si 2.1 per nm² at 1.79 Å, Ca–Ge 6.3 per nm² at 2.75–3.28 Å, Ca–Si 9.5 per nm² at 2.83–3.31 Å", "structure": {"cell_A": [[0.0, 8.649, 0.0], [-10.992, 0.0, 0.0], [0.0, 0.0, 53.76]], "symbols": "Si Ge Si Si Si Ge Si Si Si Ge Si Si Si Ge Si Si Si Ge Si Si Si Ge Si Si Si Ge Si Si Si Ge Si Si Si Ge Si Si Si Ge Si Si Si Ge Si Si Si Ge Si Si Si Ge Si Si H H H H H H Si Ge Si Si Si Ge Si Si Si Ge Si Si Si Ge Si Si Si Ge Si Si Si Ge Si Si Si Ge Si Si Si Ge Si Si Si Ge Si Si Si Ge Si Si Si Ge Si Si Si Ge Si Si Si Ge Si Si H H H H H H O Ti O Ti O Ca O O Ti O Ti O Ca O O Ti O Ti O Ca O O Ti O Ti O Ca O O Ti O Ti O Ca O O Ti O Ti O Ca O O Ti O Ti O Ca O O Ti O Ti O Ca O O Ti O Ti O Ca O O Ti O Ti O Ca O O Ti O Ti O Ca O O Ti O Ti O Ca O O Ti O Ti O Ca O O Ti O Ti O Ca O O Ti O Ti O Ca O O Ti O Ti O Ca O O Ti O Ti O Ca O O Ti O Ti O Ca O O Ti O Ti O Ca O O Ti O Ti O Ca O O Ti O Ti O Ca O", "substrate_atoms": 116, "positions_from_the_learned_potential_A": [[-2.5, 4.6, 8.25], [-5.39, 1.83, 9.1], [-4.1, 6.06, 9.14], [-2.81, 7.75, 10.07], [-1.4, 3.45, 9.98], [-5.5, 5.16, 10.86], [-4.1, 0.88, 10.86], [-2.75, 2.6, 11.72], [-1.4, 6.9, 11.74], [-5.51, 0.0, 12.59], [-4.08, 4.33, 12.59], [-2.74, 6.05, 13.47], [-1.41, 1.73, 13.45], [-5.5, 3.46, 14.32], [-4.09, 7.78, 14.32], [-2.75, 0.86, 15.18], [-1.4, 5.19, 15.18], [-5.5, 6.92, 16.05], [-4.09, 2.59, 16.05], [-2.75, 4.32, 16.91], [-1.4, 0.0, 16.91], [-5.5, 1.73, 17.78], [-4.09, 6.05, 17.78], [-2.75, 7.78, 18.64], [-1.4, 3.46, 18.64], [-5.5, 5.19, 19.51], [-4.09, 0.86, 19.51], [-2.75, 2.59, 20.37], [-1.4, 6.92, 20.37], [-5.5, 0.0, 21.24], [-4.09, 4.32, 21.24], [-2.75, 6.05, 22.1], [-1.4, 1.73, 22.1], [-5.5, 3.46, 22.97], [-4.09, 7.78, 22.97], [-2.75, 0.86, 23.83], [-1.4, 5.19, 23.83], [-5.5, 6.92, 24.7], [-4.09, 2.59, 24.7], [-2.77, 4.34, 25.54], [-1.42, 8.64, 25.58], [-5.46, 1.74, 26.49], [-4.11, 6.08, 26.41], [-2.77, 7.8, 27.33], [-1.38, 3.45, 27.21], [-5.46, 5.27, 28.2], [-4.06, 0.91, 28.27], [-2.66, 2.74, 29.02], [-1.67, 6.69, 29.08], [-5.53, 8.61, 29.88], [-3.48, 4.85, 29.68], [-0.93, 2.44, 30.62], [-1.47, 5.46, 7.61], [-3.02, 3.71, 7.18], [-6.07, 0.76, 8.26], [-4.45, 2.55, 8.15], [-4.95, 6.64, 8.07], [-1.96, 8.23, 8.95], [-8.0, 4.6, 8.25], [-10.89, 1.83, 9.1], [-9.6, 6.06, 9.14], [-8.3, 7.75, 10.07], [-6.9, 3.45, 9.98], [-0.0, 5.16, 10.86], [-9.6, 0.88, 10.86], [-8.24, 2.6, 11.72], [-6.89, 6.9, 11.74], [-0.01, 0.0, 12.59], [-9.58, 4.33, 12.59], [-8.24, 6.05, 13.47], [-6.91, 1.73, 13.45], [0.0, 3.46, 14.32], [-9.59, 7.78, 14.32], [-8.24, 0.86, 15.18], [-6.9, 5.19, 15.18], [0.0, 6.92, 16.05], [-9.59, 2.59, 16.05], [-8.24, 4.32, 16.91], [-6.9, 0.0, 16.91], [0.0, 1.73, 17.78], [-9.59, 6.05, 17.78], [-8.24, 7.78, 18.64], [-6.9, 3.46, 18.64], [0.0, 5.19, 19.51], [-9.59, 0.86, 19.51], [-8.24, 2.59, 20.37], [-6.9, 6.92, 20.37], [0.0, 0.0, 21.24], [-9.59, 4.32, 21.24], [-8.24, 6.05, 22.1], [-6.9, 1.73, 22.1], [0.0, 3.46, 22.97], [-9.59, 7.78, 22.97], [-8.24, 0.86, 23.83], [-6.9, 5.19, 23.83], [0.0, 6.92, 24.7], [-9.59, 2.59, 24.7], [-8.21, 4.29, 25.61], [-6.89, 0.02, 25.57], [-10.97, 1.71, 26.4], [-9.59, 6.0, 26.43], [-8.26, 7.74, 27.25], [-6.89, 3.45, 27.42], [-0.02, 5.15, 28.18], [-9.62, 0.78, 28.13], [-8.3, 2.48, 29.12], [-7.05, 6.94, 29.06], [-0.1, 0.04, 29.85], [-10.03, 3.87, 30.0], [-6.58, 1.99, 30.75], [-6.97, 5.46, 7.61], [-8.51, 3.71, 7.18], [-0.57, 0.76, 8.26], [-9.94, 2.55, 8.15], [-10.45, 6.64, 8.07], [-7.45, 8.23, 8.95], [-9.39, 4.73, 46.58], [-7.63, 5.35, 45.99], [-5.79, 5.92, 45.46], [-10.27, 5.28, 44.83], [-8.32, 5.78, 44.31], [-8.24, 4.0, 42.85], [-10.7, 5.54, 42.88], [-8.3, 5.77, 41.38], [-10.26, 5.27, 40.99], [-5.74, 5.87, 40.28], [-7.5, 5.25, 39.58], [-9.45, 4.75, 39.19], [-9.49, 6.5, 37.67], [-7.05, 4.97, 37.67], [-9.46, 4.74, 36.14], [-7.55, 5.26, 35.72], [-5.69, 5.79, 35.23], [-10.23, 5.25, 34.22], [-8.33, 5.79, 33.95], [-9.26, 6.48, 31.19], [-10.91, 5.84, 32.64], [-3.11, 5.97, 46.58], [-1.35, 6.59, 45.99], [-10.5, 7.15, 45.46], [-3.99, 6.51, 44.83], [-2.04, 7.02, 44.31], [-1.96, 5.24, 42.85], [-4.42, 6.78, 42.88], [-2.02, 7.01, 41.38], [-3.98, 6.5, 40.99], [-10.45, 7.11, 40.28], [-1.22, 6.48, 39.58], [-3.17, 5.98, 39.19], [-3.2, 7.73, 37.67], [-0.77, 6.21, 37.67], [-3.11, 5.95, 36.22], [-1.19, 6.49, 35.78], [-10.38, 7.09, 35.16], [-3.95, 6.4, 34.43], [-2.02, 6.99, 34.05], [-2.09, 5.3, 32.31], [-4.28, 6.63, 32.69], [-10.96, 2.26, 46.58], [-9.2, 2.88, 45.99], [-7.36, 3.45, 45.46], [-0.85, 2.81, 44.83], [-9.89, 3.31, 44.31], [-9.82, 1.53, 42.85], [-1.28, 3.07, 42.88], [-9.87, 3.3, 41.38], [-0.84, 2.79, 40.99], [-7.31, 3.4, 40.28], [-9.07, 2.78, 39.58], [-0.03, 2.27, 39.19], [-0.06, 4.03, 37.67], [-8.62, 2.5, 37.67], [-0.02, 2.3, 36.14], [-9.08, 2.8, 35.73], [-7.26, 3.37, 35.16], [-0.83, 2.79, 34.29], [-9.89, 3.28, 33.92], [-9.43, 1.81, 32.17], [-1.37, 2.98, 32.24], [-4.68, 3.5, 46.58], [-2.92, 4.12, 45.99], [-1.08, 4.68, 45.46], [-5.56, 4.04, 44.83], [-3.61, 4.54, 44.31], [-3.53, 2.77, 42.85], [-5.99, 4.31, 42.88], [-3.59, 4.54, 41.38], [-5.55, 4.03, 40.99], [-1.03, 4.64, 40.28], [-2.79, 4.01, 39.58], [-4.74, 3.51, 39.19], [-4.77, 5.26, 37.67], [-2.34, 3.74, 37.67], [-4.68, 3.48, 36.22], [-2.76, 4.0, 35.79], [-0.98, 4.63, 35.07], [-5.52, 3.96, 34.36], [-3.51, 4.43, 34.0], [-3.84, 2.76, 32.12], [-5.84, 4.13, 32.67], [-7.82, 7.2, 46.58], [-6.06, 7.82, 45.99], [-4.22, 8.39, 45.46], [-8.7, 7.75, 44.83], [-6.75, 8.25, 44.31], [-6.67, 6.48, 42.85], [-9.13, 8.01, 42.88], [-6.73, 8.24, 41.38], [-8.69, 7.74, 40.99], [-4.17, 8.35, 40.28], [-5.93, 7.72, 39.58], [-7.88, 7.22, 39.19], [-7.91, 0.32, 37.67], [-5.48, 7.45, 37.67], [-7.88, 7.2, 36.2], [-5.97, 7.69, 35.8], [-4.17, 8.28, 35.17], [-8.66, 7.72, 34.28], [-6.74, 8.17, 34.05], [-5.7, 5.69, 31.25], [-9.32, 8.2, 32.69], [-1.54, 8.44, 46.58], [-10.77, 0.41, 45.99], [-8.93, 0.98, 45.46], [-2.42, 0.34, 44.83], [-0.47, 0.84, 44.31], [-0.39, 7.71, 42.85], [-2.85, 0.6, 42.88], [-0.45, 0.83, 41.38], [-2.41, 0.32, 40.99], [-8.88, 0.93, 40.28], [-10.64, 0.3, 39.58], [-1.6, 8.45, 39.19], [-1.63, 1.56, 37.67], [-10.19, 0.03, 37.67], [-1.55, 8.43, 36.22], [-10.62, 0.34, 35.78], [-8.83, 0.92, 35.12], [-2.43, 0.35, 34.45], [-0.45, 0.87, 34.04], [-0.71, 8.03, 32.45], [-2.89, 0.66, 32.73], [-6.25, 1.03, 46.58], [-4.49, 1.65, 45.99], [-2.65, 2.21, 45.46], [-7.13, 1.57, 44.83], [-5.18, 2.07, 44.31], [-5.1, 0.3, 42.85], [-7.56, 1.84, 42.88], [-5.16, 2.06, 41.38], [-7.12, 1.56, 40.99], [-2.6, 2.17, 40.28], [-4.36, 1.54, 39.58], [-6.31, 1.04, 39.19], [-6.34, 2.79, 37.67], [-3.91, 1.27, 37.67], [-6.3, 1.03, 36.17], [-4.36, 1.55, 35.81], [-2.53, 2.14, 35.22], [-7.07, 1.54, 34.33], [-5.09, 1.99, 34.03], [-5.06, 0.04, 32.66], [-7.21, 1.67, 32.39]], "relaxed_positions_A": [[-2.5, 4.6, 8.25], [-5.39, 1.83, 9.1], [-4.1, 6.06, 9.14], [-2.81, 7.75, 10.07], [-1.4, 3.45, 9.98], [-5.5, 5.16, 10.86], [-4.1, 0.88, 10.86], [-2.75, 2.6, 11.72], [-1.4, 6.9, 11.74], [-5.51, 0.0, 12.59], [-4.08, 4.33, 12.59], [-2.74, 6.05, 13.47], [-1.41, 1.73, 13.45], [-5.5, 3.46, 14.32], [-4.09, 7.78, 14.32], [-2.75, 0.86, 15.18], [-1.4, 5.19, 15.18], [-5.5, 6.92, 16.05], [-4.09, 2.59, 16.05], [-2.75, 4.32, 16.91], [-1.4, 0.0, 16.91], [-5.5, 1.73, 17.78], [-4.09, 6.05, 17.78], [-2.75, 7.78, 18.64], [-1.4, 3.46, 18.64], [-5.5, 5.19, 19.51], [-4.09, 0.86, 19.51], [-2.75, 2.59, 20.37], [-1.4, 6.92, 20.37], [-5.5, 0.0, 21.24], [-4.09, 4.32, 21.24], [-2.75, 6.05, 22.1], [-1.4, 1.73, 22.1], [-5.5, 3.46, 22.97], [-4.09, 7.78, 22.97], [-2.75, 0.86, 23.83], [-1.4, 5.19, 23.83], [-5.5, 6.92, 24.7], [-4.09, 2.59, 24.7], [-2.77, 4.35, 25.54], [-1.4, 8.65, 25.58], [-5.47, 1.75, 26.48], [-4.11, 6.1, 26.41], [-2.78, 7.82, 27.33], [-1.36, 3.48, 27.2], [-5.46, 5.28, 28.19], [-4.1, 0.92, 28.27], [-2.68, 2.76, 29.0], [-1.66, 6.71, 29.09], [-5.57, 8.61, 29.88], [-3.5, 4.87, 29.69], [-0.92, 2.44, 30.57], [-1.47, 5.46, 7.61], [-3.02, 3.71, 7.18], [-6.07, 0.76, 8.26], [-4.45, 2.55, 8.15], [-4.95, 6.64, 8.07], [-1.96, 8.23, 8.95], [-8.0, 4.6, 8.25], [-10.89, 1.83, 9.1], [-9.6, 6.06, 9.14], [-8.3, 7.75, 10.07], [-6.9, 3.45, 9.98], [-0.0, 5.16, 10.86], [-9.6, 0.88, 10.86], [-8.24, 2.6, 11.72], [-6.89, 6.9, 11.74], [-0.01, 0.0, 12.59], [-9.58, 4.33, 12.59], [-8.24, 6.05, 13.47], [-6.91, 1.73, 13.45], [0.0, 3.46, 14.32], [-9.59, 7.78, 14.32], [-8.24, 0.86, 15.18], [-6.9, 5.19, 15.18], [0.0, 6.92, 16.05], [-9.59, 2.59, 16.05], [-8.24, 4.32, 16.91], [-6.9, 0.0, 16.91], [0.0, 1.73, 17.78], [-9.59, 6.05, 17.78], [-8.24, 7.78, 18.64], [-6.9, 3.46, 18.64], [0.0, 5.19, 19.51], [-9.59, 0.86, 19.51], [-8.24, 2.59, 20.37], [-6.9, 6.92, 20.37], [0.0, 0.0, 21.24], [-9.59, 4.32, 21.24], [-8.24, 6.05, 22.1], [-6.9, 1.73, 22.1], [0.0, 3.46, 22.97], [-9.59, 7.78, 22.97], [-8.24, 0.86, 23.83], [-6.9, 5.19, 23.83], [0.0, 6.92, 24.7], [-9.59, 2.59, 24.7], [-8.22, 4.29, 25.61], [-6.88, 0.02, 25.57], [-10.97, 1.73, 26.4], [-9.6, 6.02, 26.43], [-8.27, 7.74, 27.24], [-6.88, 3.45, 27.42], [-0.01, 5.17, 28.19], [-9.62, 0.81, 28.12], [-8.29, 2.5, 29.14], [-7.05, 6.94, 29.04], [-0.07, 0.07, 29.89], [-10.02, 3.88, 30.01], [-6.58, 2.01, 30.79], [-6.97, 5.46, 7.61], [-8.51, 3.71, 7.18], [-0.57, 0.76, 8.26], [-9.94, 2.55, 8.15], [-10.45, 6.64, 8.07], [-7.45, 8.23, 8.95], [-9.36, 4.71, 46.59], [-7.6, 5.33, 46.01], [-5.76, 5.89, 45.48], [-10.24, 5.25, 44.85], [-8.29, 5.75, 44.32], [-8.21, 3.98, 42.86], [-10.67, 5.52, 42.89], [-8.27, 5.74, 41.4], [-10.23, 5.24, 41.0], [-5.71, 5.85, 40.3], [-7.47, 5.22, 39.59], [-9.42, 4.72, 39.2], [-9.45, 6.47, 37.68], [-7.02, 4.95, 37.68], [-9.42, 4.71, 36.16], [-7.52, 5.25, 35.76], [-5.66, 5.77, 35.26], [-10.2, 5.22, 34.23], [-8.3, 5.77, 33.98], [-9.26, 6.48, 31.15], [-10.89, 5.82, 32.66], [-3.07, 5.94, 46.59], [-1.32, 6.56, 46.01], [-10.47, 7.13, 45.48], [-3.96, 6.49, 44.85], [-2.01, 6.99, 44.32], [-1.93, 5.21, 42.86], [-4.38, 6.75, 42.89], [-1.99, 6.98, 41.4], [-3.95, 6.48, 41.0], [-10.42, 7.08, 40.3], [-1.19, 6.46, 39.59], [-3.14, 5.95, 39.2], [-3.17, 7.71, 37.68], [-0.74, 6.18, 37.68], [-3.09, 5.92, 36.23], [-1.17, 6.46, 35.79], [-10.36, 7.07, 35.17], [-3.94, 6.38, 34.42], [-2.02, 6.97, 34.05], [-2.06, 5.28, 32.3], [-4.32, 6.62, 32.71], [-10.93, 2.23, 46.59], [-9.17, 2.86, 46.01], [-7.33, 3.42, 45.48], [-0.82, 2.78, 44.85], [-9.86, 3.28, 44.32], [-9.78, 1.51, 42.86], [-1.24, 3.04, 42.89], [-9.84, 3.27, 41.4], [-0.8, 2.77, 41.0], [-7.28, 3.38, 40.3], [-9.04, 2.75, 39.59], [-0.0, 2.25, 39.2], [-0.03, 4.0, 37.68], [-8.59, 2.48, 37.68], [0.0, 2.28, 36.16], [-9.06, 2.77, 35.76], [-7.22, 3.34, 35.22], [-0.79, 2.76, 34.27], [-9.86, 3.24, 33.94], [-9.44, 1.79, 32.15], [-1.33, 2.95, 32.24], [-4.65, 3.47, 46.59], [-2.89, 4.09, 46.01], [-1.05, 4.66, 45.48], [-5.53, 4.02, 44.85], [-3.58, 4.52, 44.32], [-3.5, 2.74, 42.86], [-5.96, 4.28, 42.89], [-3.56, 4.51, 41.4], [-5.52, 4.0, 41.0], [-1.0, 4.61, 40.3], [-2.76, 3.98, 39.59], [-4.71, 3.48, 39.2], [-4.74, 5.24, 37.68], [-2.31, 3.71, 37.68], [-4.64, 3.47, 36.23], [-2.74, 3.98, 35.81], [-0.95, 4.59, 35.09], [-5.5, 3.96, 34.37], [-3.48, 4.41, 33.99], [-3.82, 2.76, 32.1], [-5.85, 4.16, 32.7], [-7.79, 7.18, 46.59], [-6.03, 7.8, 46.01], [-4.19, 8.36, 45.48], [-8.67, 7.72, 44.85], [-6.72, 8.22, 44.32], [-6.64, 6.45, 42.86], [-9.1, 7.99, 42.89], [-6.7, 8.22, 41.4], [-8.66, 7.71, 41.0], [-4.14, 8.32, 40.3], [-5.9, 7.69, 39.59], [-7.85, 7.19, 39.2], [-7.88, 0.29, 37.68], [-5.45, 7.42, 37.68], [-7.85, 7.18, 36.22], [-5.95, 7.67, 35.82], [-4.13, 8.25, 35.19], [-8.62, 7.7, 34.29], [-6.71, 8.16, 34.06], [-5.72, 5.69, 31.22], [-9.29, 8.18, 32.71], [-1.5, 8.41, 46.59], [-10.74, 0.38, 46.01], [-8.9, 0.95, 45.48], [-2.39, 0.31, 44.85], [-0.44, 0.81, 44.32], [-0.36, 7.68, 42.86], [-2.81, 0.57, 42.89], [-0.42, 0.8, 41.4], [-2.38, 0.3, 41.0], [-8.85, 0.91, 40.3], [-10.61, 0.28, 39.59], [-1.57, 8.43, 39.2], [-1.6, 1.53, 37.68], [-10.16, 0.0, 37.68], [-1.53, 8.41, 36.23], [-10.61, 0.32, 35.8], [-8.79, 0.88, 35.16], [-2.42, 0.33, 34.44], [-0.42, 0.85, 34.04], [-0.66, 7.99, 32.47], [-2.89, 0.66, 32.74], [-6.22, 1.0, 46.59], [-4.46, 1.62, 46.01], [-2.62, 2.19, 45.48], [-7.1, 1.55, 44.85], [-5.15, 2.05, 44.32], [-5.07, 0.27, 42.86], [-7.53, 1.81, 42.89], [-5.13, 2.04, 41.4], [-7.09, 1.53, 41.0], [-2.57, 2.14, 40.3], [-4.33, 1.51, 39.59], [-6.28, 1.01, 39.2], [-6.31, 2.76, 37.68], [-3.88, 1.24, 37.68], [-6.27, 1.0, 36.18], [-4.33, 1.53, 35.82], [-2.48, 2.12, 35.24], [-7.05, 1.53, 34.34], [-5.08, 1.98, 34.03], [-5.06, 0.03, 32.63], [-7.23, 1.68, 32.42]], "largest_force_eV_per_A": 0.076}, "notes_on_the_results": {"warnings": ["Si₃Ge's bare levels, and so the dipole, are those of its partly filled plane, and may be far from a real surface's. So may the line-up, where the crystals hardly bond.", "The Fermi level has reached r²SCAN's own valence band, whose carriers hold it back, so the barriers are less sure. The edges are read just behind the relaxed atoms.", "The joined cell has rearranged, moving an atom of Ca in CaTi₂O₄ by 3.0 Å, and another search could end elsewhere.", "The crystals have begun to react or mix, and the values include that. These atoms have lost at least half of their shortest bonds to their own crystal, and are bonded to the other: 1 Ca of CaTi₂O₄ (from O to Si).", "Alone, the slab of CaTi₂O₄ has rearranged, moving an atom of Ca by 2.4 Å. Its bare levels are that slab's, and the work is measured against it."]}, "run_times": ["structure search with the learned potential PET-MAD and D3 (263 atoms): 902 s on 16 vCPUs (AMD EPYC).", "r²SCAN+rVV10 potentials and edges of a bulk crystal in our DFT code (4 atoms): 4 s on 16 vCPUs (AMD EPYC).", "HSE06 band edges of a bulk crystal in our DFT code (4 atoms): 7 s on 16 vCPUs (AMD EPYC).", "r²SCAN+rVV10 relaxation of a slab in our DFT code, 3 runs (116 to 263 atoms): 259 to 1,001 s each on 16 vCPUs (Intel Xeon).", "r²SCAN+rVV10 single point of a slab in our DFT code (263 atoms): 322 s on 60 vCPUs (AMD EPYC).", "r²SCAN+rVV10 single point of a slab in our DFT code, 2 runs (116 to 147 atoms): 186 to 343 s each on 16 vCPUs (Intel Xeon).", "r²SCAN+rVV10 relaxation of a slab in our DFT code, 3 runs (147 to 263 atoms): 1,323 to 10,957 s each on 16 vCPUs (Intel Xeon).", "r²SCAN+rVV10 single point of a slab in our DFT code (263 atoms): 1,442 s on 60 vCPUs (Intel Xeon).", "r²SCAN+rVV10 single point of a slab in our DFT code (147 atoms): 1,122 s on 16 vCPUs (Intel Xeon)."]}